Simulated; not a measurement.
{"property": "nucleation of a metal on a surface: a small cluster", "metal": "W", "atoms": 3, "substrate": "4H-SiC(0001), with one H on each top Si atom", "series": ["W clusters on 4H-SiC(0001), with one H on each top Si atom, by the number of atoms", "Clusters of 3 atoms on 4H-SiC(0001), with one H on each top Si atom, by the metal", "Clusters of 3 W atoms, by the substrate"], "slab": "The slab was cut from the bulk crystal, with 4 bilayers and an H-capped back. The lowest bilayer and its H are held. Its cell has 120 atoms. It ends on a hexagonally stacked bilayer, which is one of this polytype's two sorts of terrace.", "method": "Plane-wave PAW DFT, with a dipole correction, a 2×2 k-mesh and 0.03 eV of Gaussian smearing, from which the energies are extrapolated to none. r²SCAN+rVV10 (cutoff 510 eV) chose the structures. PBEsol (510 eV) and rev-vdW-DF2 (510 eV) relaxed those again wherever they give a value, with no wider search. All are on r²SCAN+rVV10's lattice. In the DFT code each final energy had a search for lower electronic states with collinear spins, which doesn't try every magnetic order. There is no spin–orbit, zero-point or thermal term, and no vibrations were calculated. The free atom is in each method's lowest state, which needn't be the real atom's.", "search": "The learned potentials PET-MAD-S v1.6.0 and PET-OMat-S v1.0.0 (with D3) and a third one relaxed 594 random, grown and altered starts, some of them as deep as the lone adatom, and any that split or came within 4.3 Å of its periodic image was dropped. r²SCAN+rVV10 at 450 eV on a 1×1 k-mesh shifted off Γ began to relax 12 of their low structures, and went on with 3, of which 1 had the full settings. A potential also chose some of the relaxations' steps, but every structure here ends on DFT's own forces (at most 0.06 eV/Å, or 0.08 in the other relaxed methods). The lone adatom was relaxed from a structure that another search had found.", "definitions": "On the learned potentials most of this metal's clusters break bonds of this surface, so flat and heaped ones aren't compared. The energies are of the lowest structure that was met by relaxing clusters onto the surface, and include any reaction, so the binding against free atoms is only a lower bound. A positive binding is a gain.", "known_errors": "This method missed our own marks against measurements. In r²SCAN+rVV10, dimers' binding on metals had a median error of 47% (0.09 eV; always guessing the measured median gives 34%), too strong in 6 of 14, with the right sign in 10 of 11 changes over 0.1 eV. Lone atoms' binding, nearly all on metals, had a median error of 26% (0.53 eV; always guessing the measured median gives 15%), too strong in 21 of 26, with the right sign in 48 of 62 changes over 0.1 eV. Whether the flat cluster of six is the lower gave the observed wetting in 50 of 59 pairs, and wrongly said 'wets' in 9 and 'does not wet' in 0, while guessing that metals alone are wetted gets 50. No nitride, silica or passivated face was among these. A search of twice the effort from another seed, on 5 random pairs of this sort, ended over 0.1 eV lower for 3 of 10 structures and as much higher for 1 (by at most 0.6 eV, or 4% of that one's binding against free atoms).", "doubts": ["Some of these results are doubtful; see the notes after them."], "energies_eV": {"binding per atom, against lone adatoms": {"r²SCAN+rVV10": 1.98, "PBEsol": 1.75, "rev-vdW-DF2": 1.97}, "energy per atom over the bulk metal": {"r²SCAN+rVV10": 3.52, "PBEsol": 3.24, "rev-vdW-DF2": 3.26}, "binding per atom, against free atoms": {"r²SCAN+rVV10": 4.84, "PBEsol": 5.9, "rev-vdW-DF2": 5.47}}, "agreement_on_the_sign": {"binding per atom, against lone adatoms": "all 3 methods agree"}, "structures_in_r²SCAN+rVV10": {"surface_cell_ang": [[10.65, 0.0], [-5.33, 9.22]], "lowest": {"shape": "planar", "distances_between_neighbours_ang": [2.29, 2.36, 2.43], "each_atom's_nearest_in_the_slab_ang": ["H 1.73, H 1.90, C 2.42, Si 2.50, Si 2.62, Si 2.77", "H 1.86, Si 2.53", "H 1.87, H 1.93, Si 2.53"], "heights_over_the_clean_slab's_highest_atom_but_H_ang": [1.89, 2.37, 2.56], "slab_bonds_parted": {"H–Si": 3}, "largest_move_of_a_slab_atom_but_H_ang": 0.18, "bader_charge_e": 1.75, "atoms'_Hirshfeld_moments_muB": [0.0, 0.0, 0.0], "moment_of_the_cell_muB": 0.0, "highest_filled_and_lowest_empty_level_on_the_mesh_from_the_vacuum_eV": [-4.73, -3.35], "binding_within_the_cluster_lifted_off_and_frozen_eV": 7.85, "binding_of_that_frozen_cluster_to_the_slab_eV": 6.66, "distance_to_its_periodic_image_ang": 8.3, "atoms_from_its_middle_ang": ["W 1.08 0.81 -0.38", "W 0.09 -1.35 0.09", "W -1.17 0.54 0.29"], "nearest_slab_atoms_ang": ["H 1.95 0.94 1.11", "H -1.58 -1.24 0.90", "H -0.11 2.07 0.40", "H 2.18 2.48 -0.78", "C 1.08 0.97 -2.80", "Si 2.03 -0.64 -2.19", "Si -0.61 -2.03 -2.24", "Si -0.81 0.94 -2.19", "H -3.32 -0.54 -0.80", "Si 2.03 2.53 -2.33", "H 1.95 -3.60 -0.80", "H -3.33 2.50 -0.78", "C 1.14 -2.12 -2.96"]}}, "lone_adatom": {"binding_against_the_free_atom_eV": {"r²SCAN+rVV10": 2.86, "PBEsol": 4.16, "rev-vdW-DF2": 3.49}, "in_r²SCAN+rVV10": {"each_atom's_nearest_in_the_slab_ang": ["H 1.67, H 1.67, H 1.75, C 2.45, Si 2.47, Si 2.48, Si 2.48"], "heights_over_the_clean_slab's_highest_atom_but_H_ang": [1.76], "slab_bonds_parted": {"H–Si": 3}, "largest_move_of_a_slab_atom_but_H_ang": 0.08, "bader_charge_e": 0.84, "atoms'_Hirshfeld_moments_muB": [0.0], "moment_of_the_cell_muB": 0.0, "highest_filled_and_lowest_empty_level_on_the_mesh_from_the_vacuum_eV": [-5.58, -3.87]}}, "free_atom's_unpaired_electrons": {"r²SCAN+rVV10": 6.0, "PBEsol": 6.0, "rev-vdW-DF2": 6.0, "HSE06+D3(BJ)": 6.0}, "bulk_metal_cohesive_energy_eV": {"r²SCAN+rVV10": 8.35, "PBEsol": 9.14, "rev-vdW-DF2": 8.73}, "clean_slab_in_r²SCAN+rVV10": {"band_edges_from_the_vacuum_on_a_3x3_mesh_through_Gamma_eV": [-6.13, -3.29]}, "other_runs": "Those of the lone adatom, the clean slab and the other references are in this pair's record of two atoms, and each smaller cluster's in its own.", "notes_on_the_results": {"doubts": ["On the learned potentials, bonds of the slab parted under 100% of the clusters of four that were let down on it. Such structures are many, so a lower one may well have been missed, for the lone adatom too."]}, "run_times": ["relaxations with a learned potential, and not DFT, 2 runs (123 atoms): 13 to 24 s each on one shared H100.", "search for a cluster's structures on the learned potential PET-MAD-S v1.6.0 (123 atoms): 1,735 s on 8 vCPUs (AMD EPYC).", "search for a cluster's structures on the learned potential PET-OMat-S v1.0.0 (123 atoms): 1,439 s on 8 vCPUs (AMD EPYC).", "r²SCAN+rVV10 points of a first look at a cluster, in the DFT code, 6 runs (123 atoms): 222 to 585 s each on 8 vCPUs (Intel Xeon).", "r²SCAN+rVV10 points of a first look at a cluster (first steps chosen on PET-MAD-S v1.6.0, corrected to them), in the DFT code (123 atoms): 508 s on 8 vCPUs (Intel Xeon).", "r²SCAN+rVV10 points of a first look at a cluster (first steps chosen on PET-OMat-S v1.0.0, corrected to them), in the DFT code (123 atoms): 267 s on 8 vCPUs (AMD EPYC).", "r²SCAN+rVV10 points that relax a cluster (first steps chosen on PET-MAD-S v1.6.0, corrected to them), in the DFT code (123 atoms): 184 s on 8 vCPUs (AMD EPYC).", "r²SCAN+rVV10 points that relax a cluster, in the DFT code (123 atoms): 90 s on 8 vCPUs (Intel Xeon).", "r²SCAN+rVV10 points that relax a cluster, with the search for lower states, in the DFT code (123 atoms): 303 s on 16 vCPUs (AMD EPYC).", "search for a cluster's structures at the lone adatom's depth, on the learned potential PET-MAD-S v1.6.0 (123 atoms): 256 s on 16 vCPUs (AMD EPYC).", "search for a cluster's structures at the lone adatom's depth, on the learned potential PET-OMat-S v1.0.0 (123 atoms): 146 s on 16 vCPUs (Intel Xeon).", "r²SCAN+rVV10 points of a first look at a cluster (first steps chosen on PET-MAD-S v1.6.0, corrected to them), in the DFT code, 2 runs (123 atoms): 34 to 52 s each on one H100.", "r²SCAN+rVV10 points of a first look at a cluster (first steps chosen on PET-OMat-S v1.0.0, corrected to them), in the DFT code, 2 runs (123 atoms): 32 to 33 s each on one H100.", "r²SCAN+rVV10 points that relax a cluster (first steps chosen on PET-MAD-S v1.6.0, corrected to them), in the DFT code (123 atoms): 40 s on one H100.", "PBEsol points that relax a cluster, with the search for lower states, in the DFT code (123 atoms): 205 s on 16 vCPUs (Intel Xeon).", "rev-vdW-DF2 points that relax a cluster, with the search for lower states, in the DFT code (123 atoms): 103 s on 16 vCPUs (AMD EPYC).", "r²SCAN+rVV10 single points of a cluster lifted off its slab, with the search for lower states, in the DFT code (3 atoms): 319 s on 8 vCPUs (AMD EPYC 9755)."]}